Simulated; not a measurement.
{"property": "structure and energy of a dislocation's core", "host": "InAs", "host_structure": "zinc-blende", "dislocation": "perfect 60° dislocation", "burgers_vector": "1/2⟨110⟩, 4.32 Å long", "line": "⟨110⟩", "glide_plane": "{111}", "form": "glide set, with a 5/7 ring and a single period (rings as seen along the line)", "series": "The perfect 60° dislocation by host and by form, and the dislocations of InAs.", "cell": "A periodic cell of 288 atoms, 8.6 Å long along the line, has two straight dislocations of opposite sign. Each lies 21 Å from the nearest other, and the cell was strained to cancel its mean stress, except along the line. They were begun undissociated, and the cell is too small for widely split partials. The two cores are chemically unlike, and can carry opposite charges, which shifts each one's electrostatic potential.", "method": "Plane-wave PAW DFT, at 0 K, with no vibrations or spin–orbit coupling. Every run has a cutoff of 330 eV (the middle of its fade, and below the program's default for many elements), with the DFT code's larger frozen core for As, and Gaussian smearing of 0.01 eV. r²SCAN relaxed the structures, at its own lattice. The values in HSE06 and LAK are single points on those, scaled for LAK to its own volume. Each supercell's energy follows the DFT code's search for lower electronic states, magnetic ones included. Forces are under 0.005 eV/Å on a 1×1×2 k-mesh that is shifted by a quarter step. The final energies and bands are on Γ-centred meshes, of 1×1×6 in r²SCAN and LAK, and 1×1×4 in HSE06.", "search": "Classical potentials, fitted to other crystals of this sort or to this one, relaxed 9527 starts from elasticity, some after heating. DFT relaxed 4 of their low or well-known forms. The learned potential PET-MAD then relaxed 320 random leaps from the lowest, and DFT relaxed 2 of its other forms. Only neutral, stoichiometric cells of this period were tried.", "definition": "Energies are for each Å of one dislocation, as the mean of the two. The excess is over the same atoms in the perfect crystal, and depends on this cell. The core's energy is that less the array's anisotropic elastic energy, such that a lone dipole of width d along x has 2 E_core + 2 K ln(d/b). So it depends on the choice of b as the core's radius. The excess volume is the cell's over the crystal's for the same atoms, at the crystal's length along the line. Forms are compared by the core's energy, with r²SCAN's elastic energies in every method.", "known_errors": "This kind of calculation missed its check against measurements. Only 4 of 11 HSE06 level depths were within a factor of 1.5 (median error 61%), and those of partials in CdTe, ZnSe and GaN, which charge each other in these cells, were 680–850% too deep. r²SCAN matched 9 of 11 imaged forms, no better than guessing, missing AlN's edge and GaN's mixed core. Two spacings in CdTe were 1% and 11% too wide. Energies and bond lengths are unchecked. For the lowest forms of 12 partials and Lomer dislocations, a cell with 1.8 times the atoms changed the core's energy by 0.005 eV/Å (2%) on average, and the array's HSE06 gap by 0.05 eV (5%). Split and metallic cores can change several times as much. In 19 random cases, twice as many leaps from another seed found a lower form twice, by up to 0.015 eV/Å (4%), and once missed the first search's, by 0.07 eV/Å (12%). In 58 tests of r²SCAN, PBEsol and RPBE on small cells, these settings gave forces within 0.5% of those at 600 eV with the default cores.", "doubts": ["Some of these results are doubtful; see the notes after them."], "excess_energy_eV_per_ang": {"r²SCAN": 0.726, "HSE06": 0.747, "LAK": 0.768}, "agreement": "They span 0.042 eV/Å, or 6% of their mean size.", "in_r²SCAN": {"core_energy_eV_per_ang": 0.237, "elastic_energy_eV_per_ang": 0.488, "prefactor_K_eV_per_ang": 0.345, "excess_volume_ang3_per_ang": 0.3, "crystal": {"lattice_ang": {"a": 6.11}, "stiffness_GPa": {"C11": 83, "C12": 45, "C44": 38}}}, "forms": {"energy_over_r²SCAN's_lowest_form_eV_per_ang": {"glide set, with a 5/7 ring and a single period (rings as seen along the line)": {"r²SCAN": 0.0, "HSE06": 0.0, "LAK": 0.0}, "In core: glide set, with a 5/7 ring and a single period; As core: another bonding, which relaxed from the start 'glide set, with a 5/7 ring and its core atoms paired along the line' (rings as seen along the line)": {"r²SCAN": 0.012, "HSE06": 0.01, "LAK": 0.013}, "first core: shuffle set, reconstructed, split or spread over 7 Å; second core: another bonding, which relaxed from the start 'shuffle set, reconstructed', split or spread over 7 Å": {"r²SCAN": 0.108, "HSE06": 0.119, "LAK": 0.128}}, "agreement": "No method puts another form more than 0.005 eV/Å below r²SCAN's lowest.", "starts_that_gave_no_form_of_their_own": {"shuffle set, with a fivefold column": "The two dislocations glided towards each other."}}, "Kohn_Sham_levels": {"about": "In eV above the perfect crystal's valence edge, as the potential at the atoms farthest from the cores places it, and at the mesh's k-points. They include the shifts from the array's strain. Where has_gap is false, bands overlap or are partly filled. bands has up to four filled and four empty ones that reach into the gap (in a magnetic cell each is one spin's), each as its lowest and highest level, its filling, and at its end nearest mid-gap its shares within 2.3 bonds of the In core and the As core (where an even spread gives 0.11).", "r²SCAN": {"crystal's_gap": 0.08, "highest_filled_level": 0.16, "lowest_empty_level": 0.21, "has_gap": true}, "HSE06": {"crystal's_gap": 0.36, "highest_filled_level": 0.18, "lowest_empty_level": 0.39, "has_gap": true, "bands": [[-0.1, 0.09, 1.0, 0.12, 0.1], [-0.1, 0.18, 1.0, 0.05, 0.24]]}, "LAK": {"crystal's_gap": 0.26, "highest_filled_level": 0.18, "lowest_empty_level": 0.32, "has_gap": true}}, "structure_in_r²SCAN": {"about": "z is along the line, and y normal to {111}. The atoms nearest to a core are given as element, x, y and z in Å from its middle, and Löwdin charge in e (less the cell's mean). Atoms count as bonded within 1.2 times the crystal's bond, and like ones that share no unlike neighbour within 1.22 times their covalent radii's sum and 1.4 bonds (1.5 if both lack a neighbour). A core is named after the element of most of its oddly bonded atoms.", "cell_ang": [[20.36, -21.24, -0.98], [24.4, 21.24, 0.43], [0.0, 0.0, 8.64]], "In core": {"period_ang": 4.32, "in_8.64_ang_of_line": {"rings_of_3_4_5_or_7_atoms": {"5": 2, "7": 6}, "atoms_without_their_four_usual_neighbours": {"In bonded to 2 As and 1 In": 2, "In bonded to 3 As and 1 In": 2}}, "shortest_and_longest_bonds_ang": {"In–As": [2.57, 2.82], "In–In": [2.77, 2.77]}, "least_and_greatest_bond_angle_deg": [92, 145], "least_and_greatest_Voronoi_volume_percent_over_the_crystal's": [-5.4, 20.5], "electron's_potential_energy_around_it_over_the_far_atoms'_eV": -0.03, "atoms": ["In -0.08 1.10 7.00 0.23", "In -0.08 1.10 2.68 0.23", "As -2.25 -0.24 6.64 -0.28", "As -2.25 -0.24 2.32 -0.28", "In 2.56 0.93 3.49 0.13", "In 2.56 0.93 7.81 0.13", "In -1.44 -2.80 2.75 0.28", "In -1.44 -2.80 7.07 0.28", "As 0.06 -3.49 4.97 -0.27", "As 0.06 -3.49 0.65 -0.27", "As -0.45 3.48 5.94 -0.30", "As -0.45 3.48 1.62 -0.30", "As 3.55 -0.21 5.60 -0.27", "As 3.55 -0.21 1.28 -0.27", "In -3.54 0.72 4.44 0.28", "In -3.54 0.72 0.12 0.28", "In 2.77 -2.78 5.30 0.28", "In 2.77 -2.78 0.98 0.28", "As 3.13 3.49 3.67 -0.28", "As 3.13 3.49 7.99 -0.28", "In -1.66 4.39 8.11 0.26", "In -1.66 4.39 3.79 0.26", "In 1.98 4.42 5.85 0.26", "In 1.98 4.42 1.53 0.26"]}, "As core": {"period_ang": 4.32, "in_8.64_ang_of_line": {"rings_of_3_4_5_or_7_atoms": {"5": 2, "7": 6}, "atoms_without_their_four_usual_neighbours": {"As bonded to 1 As and 2 In": 2, "As bonded to 1 As and 3 In": 2}}, "shortest_and_longest_bonds_ang": {"In–As": [2.58, 2.82], "As–As": [2.46, 2.46]}, "least_and_greatest_bond_angle_deg": [82, 136], "least_and_greatest_Voronoi_volume_percent_over_the_crystal's": [-6.7, 8.1], "electron's_potential_energy_around_it_over_the_far_atoms'_eV": 0.04, "atoms": ["As 0.69 -0.04 4.67 -0.17", "As 0.69 -0.04 0.35 -0.17", "As -1.39 -0.18 3.36 -0.12", "As -1.39 -0.18 7.68 -0.12", "In -2.36 0.99 5.49 0.27", "In -2.37 0.99 1.17 0.27", "In 1.31 -2.60 4.80 0.26", "In 1.31 -2.60 0.48 0.26", "In 2.86 0.82 3.53 0.26", "In 2.86 0.82 7.85 0.26", "In -2.11 -2.73 3.04 0.26", "In -2.11 -2.73 7.36 0.26", "As -1.02 -3.70 0.85 -0.28", "As -1.02 -3.70 5.17 -0.28", "As -1.66 3.58 5.54 -0.26", "As -1.66 3.58 1.22 -0.26", "As 2.42 3.49 3.49 -0.27", "As 2.42 3.49 7.81 -0.27", "As 4.28 -0.02 5.83 -0.29", "As 4.28 -0.02 1.51 -0.29", "As 2.50 -3.52 2.62 -0.27", "As 2.50 -3.52 6.94 -0.27", "In 1.03 4.30 5.63 0.29", "In 1.03 4.30 1.31 0.29", "As -4.97 0.12 5.50 -0.28", "As -4.97 0.12 1.18 -0.28"]}}, "notes_on_the_results": {"doubts": ["In r²SCAN this cell has little or no gap, so its energy and structure may depend on the few k-points along the line, and a hybrid's gap or moments there can be false."]}, "run_times": ["r²SCAN relaxations of a clean dipole's atoms and cell, in the DFT code, 6 runs (288 atoms): 38 to 71 s each on one H200.", "r²SCAN single point of a clean dipole, with a search for lower electronic states, in the DFT code (288 atoms): 32 s on one H100.", "HSE06 single point of a clean dipole, with a search for lower electronic states, in the DFT code (288 atoms): 53 s on one H200.", "LAK single point of a clean dipole, with a search for lower electronic states, in the DFT code (288 atoms): 38 s on one H100.", "a search for other forms of the cores, with the learned potential PET-MAD, 2 runs (288 atoms): 566 to 586 s each on 16 vCPUs (AMD EPYC).", "r²SCAN single point of the perfect supercell, with a search for lower electronic states, in the DFT code (288 atoms): 27 s on one H200.", "HSE06 single point of the perfect supercell, with a search for lower electronic states, in the DFT code (288 atoms): 36 s on one H200.", "LAK single point of the perfect supercell, with a search for lower electronic states, in the DFT code (288 atoms): 32 s on one H100."]}